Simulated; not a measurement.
{"material": "Cmc2₁ Zn₂PN₃(100) on P-31m SrSb₂O₆(10-11)", "family": "junctions of semiconductors and insulators", "design": {"substrate": "SrSb2O6", "film": "Zn2PN3", "fit": 1}, "method": "One abrupt interface between two stoichiometric slabs in vacuum, at 0 K, with the film strained to the substrate. Indices are on the axes of each space group's standard setting. Each crystal was relaxed beforehand in r²SCAN+rVV10 in VASP. The learned potential PET-MAD ranked its faces and endings, and with D3 chose the arrangement, and but for magnetic metals and some other magnets set the film's thinning and inner displacements and each slab's far face, which DFT holds as they are. r²SCAN+rVV10 in our DFT code (PAW, 480 eV, dipole correction) relaxed up to 6 Å on each side of the interface, and the same atoms of each slab alone, for up to three pairs of endings. The values are those of the pair with the highest work of separation less the cost of its two cuts, which is the potential's less what the bare slabs gain in DFT. Band edges are those of the unstrained bulk crystals in HSE06, plus any spin–orbit shift from r²SCAN in VASP, lined up by the atoms' potentials in each slab's middle, and followed to the interface along any field there.", "check_against_measurements": {"summary": "The valence offsets were compared with published measurements on 103 pairs, whatever face was measured, and the conduction offsets on 40, many of them derived from measured gaps. They were 0.91 and 0.93 eV off (root mean square). Half of the valence offsets were within 0.38 eV, but 19 missed by over 1 eV, and the worst by 3.9 eV. Sorted afterwards, those with a face that is said to be made neutral by a partly filled plane, or with a warning of a field, did no better than predicting no change, and those with a gap of over 6 eV were about 1.2 eV off. The work and the dipole are unchecked. About a fifth of the library was added after this comparison: most of its magnets, ordered alloys and semimetals, every crystal of over 24 atoms, and those with Pr, Nd or a noble gas.", "properties": {"valence offset": {"bar": "missed, with a mean error in a change of 0.92 eV, against a bar of 0.35 and 1.76 for predicting no change", "least_change_taken_as_resolved": "0.95 eV"}, "conduction offset": {"bar": "missed, with a mean error in a change of 0.70 eV, against a bar of 0.35 and 1.42 for predicting no change", "least_change_taken_as_resolved": "0.95 eV"}}}, "warnings": ["Nothing tests how far the two crystals would react in time, or whether this interface could be grown. Other faces, endings or oxygen contents can give very different values."], "substrate": {"formula": "SrSb2O6", "space_group": "P-31m", "lattice_lengths_A": [5.286, 5.286, 5.347], "face": "(10-11)", "cells_in_the_ending": 1, "outer_planes_before_relaxing": "O₂, SbO at 0.7 Å, SrO at 1.3 Å, Sb at 1.7 Å", "on_the_relaxed_bare_face": "each element's outermost atom lies at a depth of 0.0 Å for O, 0.7 Å for Sb and 1.0 Å for Sr", "hse06_gap_eV": 4.86, "r2scan_rvv10_gap_without_spin_orbit_coupling_eV": 3.7, "spin_orbit_coupling_included": true, "bare_ionisation_energy_eV": 8.79, "bare_electron_affinity_eV": 3.93}, "film": {"formula": "Zn2PN3", "space_group": "Cmc2_1", "lattice_lengths_A": [9.309, 5.438, 4.92], "face": "(100)", "cells_in_the_ending": 1, "outer_planes_before_relaxing": "Zn₂N₂, P₂N₂ at 1.5 Å, Zn₂N₂ at 3.0 Å", "on_the_relaxed_bare_face": "each element's outermost atom lies at a depth of 0.0 Å for N, 0.0 Å for Zn and 1.4 Å for P", "note": "The lattice lengths are the unstrained crystal's, and the bare levels the strained film's.", "hse06_gap_eV": 4.21, "r2scan_rvv10_gap_without_spin_orbit_coupling_eV": 3.13, "spin_orbit_coupling_included": true, "bare_ionisation_energy_eV": 5.68, "bare_electron_affinity_eV": 1.47}, "fit": "3 cells of Zn₂PN₃(100) on 2 of SrSb₂O₆(10-11), with [010] along [1-210], in 74.4 Å² and 252 atoms; the film is strained by −2.8% and −4.6% in the plane and +3.0% along its normal", "values": {"valence_offset_eV": 2.64, "conduction_offset_eV": 1.99, "work_of_separation_J_per_m2": 1.57, "shortest_distance_across_A": 1.95, "interface_dipole_eV": -0.47, "alignment": "staggered (type II), with the lower conduction edge in SrSb₂O₆ and the higher valence edge in Zn₂PN₃"}, "standard_errors": {}, "definitions": {"valence_offset_eV": "The film's valence edge less the substrate's.", "conduction_offset_eV": "The film's conduction edge less the substrate's.", "work_of_separation_J_per_m2": "The energy to part the interface into two relaxed slabs, with the film still strained.", "shortest_distance_across_A": "The shortest distance between an atom of the substrate and one of the film.", "interface_dipole_eV": "How far joining raises the film's levels against the substrate's, from where a common vacuum level puts them."}, "search": ["the learned potential PET-MAD, with D3's dispersion, relaxed 32 placings, and has a work of separation of 1.61 J/m² for this one", "SrSb₂O₆ ends, before relaxing and in one cell of its face, in O₂, SbO at 0.7 Å, SrO at 1.3 Å, Sb at 1.7 Å", "Zn₂PN₃ ends, before relaxing and in one cell of its face, in Zn₂N₂, P₂N₂ at 1.5 Å, Zn₂N₂ at 3.0 Å"], "other_endings": [], "bonding": "shortest distance across 1.95 Å (Zn–O, the film's atom first); contacts within 1.17 times their covalent radii and 0.7 Å of both atoms' shortest: Zn–O 5.4 per nm² at 1.95–2.00 Å, N–Sb 2.7 per nm² at 2.16–2.25 Å, N–Sr 2.7 per nm² at 2.81–2.82 Å", "structure": {"cell_A": [[5.286, 0.0, 0.0], [0.0, 14.079, 0.0], [0.0, 0.0, 51.84]], "symbols": "O O Sb O Sr O Sb O O O O Sb O Sr O Sb O O O O Sb O Sr O Sb O O O O Sb O Sr O Sb O O O O Sb O Sr O Sb O O O O Sb O Sr O Sb O O O O Sb O Sr O Sb O O O O Sb O Sr O Sb O O O O Sb O Sr O Sb O O O O Sb O Sr O Sb O O O O Sb O Sr O Sb O O O O Sb O Sr O Sb O O Zn Zn N N P P N N N N Zn Zn Zn Zn N N P P N N N N Zn Zn Zn Zn N N P P N N N N Zn Zn Zn Zn N N P P N N N N Zn Zn Zn Zn N N P P N N N N Zn Zn Zn Zn N N P P N N N N Zn Zn Zn Zn N N P P N N N N Zn Zn Zn Zn N N P P N N N N Zn Zn Zn Zn N N P P N N N N Zn Zn Zn Zn N N P P N N N N Zn Zn Zn Zn N N P P N N N N Zn Zn Zn Zn N N P P N N N N Zn Zn", "substrate_atoms": 108, "positions_from_the_learned_potential_A": [[3.73, 3.11, 6.7], [4.78, 0.35, 6.74], [5.24, 2.03, 7.39], [0.98, 3.77, 7.43], [0.15, 6.21, 7.75], [1.72, 1.43, 8.12], [2.66, 3.19, 8.35], [3.3, 5.04, 8.79], [4.27, 2.21, 9.08], [0.99, 6.16, 10.11], [1.96, 3.38, 10.22], [2.64, 5.19, 10.67], [3.63, 6.9, 10.99], [0.02, 2.18, 11.32], [4.29, 4.48, 11.56], [0.0, 6.19, 11.85], [3.29, 0.98, 12.29], [1.65, 5.22, 12.42], [1.0, 2.1, 13.6], [4.64, 6.34, 13.73], [2.64, 1.13, 14.17], [3.64, 2.84, 14.46], [2.64, 5.15, 14.75], [4.29, 0.42, 15.04], [0.0, 2.12, 15.33], [0.65, 3.96, 15.77], [1.65, 1.15, 15.9], [3.64, 5.08, 17.08], [4.64, 2.28, 17.21], [5.29, 4.11, 17.65], [1.0, 5.81, 17.93], [2.64, 1.09, 18.22], [1.65, 3.4, 18.52], [2.64, 5.1, 18.8], [3.29, 6.93, 19.24], [4.29, 4.13, 19.37], [3.64, 1.02, 20.55], [1.99, 5.25, 20.68], [5.29, 0.05, 21.12], [1.0, 1.76, 21.44], [0.03, 4.07, 21.67], [4.28, 6.36, 22.02], [2.65, 1.06, 22.3], [3.36, 2.89, 22.76], [4.3, 0.1, 22.87], [1.02, 4.05, 24.05], [2.0, 1.28, 24.22], [2.7, 3.08, 24.61], [3.65, 4.79, 24.92], [0.03, 14.05, 25.16], [4.41, 2.42, 25.61], [0.07, 4.24, 25.8], [0.4, 6.09, 26.11], [1.79, 3.4, 26.37], [1.09, 10.15, 6.7], [2.14, 7.38, 6.74], [2.6, 9.07, 7.39], [3.63, 10.81, 7.43], [2.79, 13.25, 7.75], [4.36, 8.47, 8.12], [0.02, 10.23, 8.35], [0.66, 12.08, 8.79], [1.63, 9.25, 9.08], [3.63, 13.19, 10.11], [4.6, 10.42, 10.22], [0.0, 12.23, 10.67], [0.99, 13.94, 10.99], [2.66, 9.22, 11.32], [1.65, 11.52, 11.56], [2.64, 13.23, 11.85], [0.65, 8.02, 12.29], [4.29, 12.25, 12.42], [3.64, 9.14, 13.6], [1.99, 13.38, 13.73], [5.29, 8.17, 14.17], [1.0, 9.87, 14.46], [-0.0, 12.19, 14.75], [1.65, 7.46, 15.04], [2.64, 9.16, 15.33], [3.29, 11.0, 15.77], [4.29, 8.19, 15.9], [1.0, 12.12, 17.08], [1.99, 9.31, 17.21], [2.64, 11.15, 17.65], [3.64, 12.85, 17.93], [-0.0, 8.12, 18.22], [4.29, 10.44, 18.52], [0.0, 12.14, 18.8], [0.65, 13.97, 19.24], [1.65, 11.17, 19.37], [1.0, 8.06, 20.55], [4.64, 12.29, 20.68], [2.64, 7.09, 21.12], [3.63, 8.79, 21.43], [2.63, 11.11, 21.63], [1.64, 13.43, 22.04], [5.28, 8.06, 22.27], [0.67, 9.89, 22.68], [1.63, 7.1, 22.86], [3.58, 11.03, 23.92], [4.62, 8.26, 24.18], [5.26, 10.1, 24.5], [0.91, 11.82, 24.74], [2.51, 7.04, 25.14], [1.67, 9.48, 25.51], [2.59, 11.26, 25.64], [2.92, 13.12, 25.9], [4.33, 10.41, 26.21], [1.91, 2.07, 45.12], [0.32, 4.41, 45.12], [2.2, 3.97, 45.14], [0.04, 1.62, 45.14], [4.63, 1.98, 43.74], [2.89, 4.33, 43.74], [4.42, 3.65, 43.71], [3.11, 1.3, 43.71], [0.08, 1.59, 42.36], [2.16, 3.94, 42.36], [0.24, 4.32, 42.09], [2.0, 1.98, 42.09], [4.64, 1.97, 40.54], [2.88, 4.31, 40.54], [4.8, 3.93, 40.29], [2.72, 1.57, 40.29], [1.98, 1.97, 38.92], [0.25, 4.32, 38.92], [1.77, 3.63, 38.92], [0.45, 1.3, 38.92], [2.72, 1.57, 37.56], [4.8, 3.94, 37.55], [2.89, 4.31, 37.32], [4.64, 1.97, 37.31], [2.0, 1.97, 35.74], [0.24, 4.31, 35.73], [2.16, 3.93, 35.49], [0.08, 1.57, 35.49], [4.62, 1.97, 34.13], [2.9, 4.32, 34.13], [4.41, 3.63, 34.13], [3.09, 1.3, 34.13], [0.06, 1.58, 32.76], [2.14, 3.94, 32.77], [0.22, 4.3, 32.48], [1.97, 1.98, 32.54], [4.61, 1.95, 30.94], [2.86, 4.29, 30.93], [4.77, 3.92, 30.63], [2.67, 1.61, 30.76], [1.97, 1.94, 29.34], [0.26, 4.34, 29.3], [1.76, 3.63, 29.32], [0.43, 1.31, 29.34], [2.69, 1.48, 28.03], [4.76, 3.95, 27.89], [2.79, 4.4, 27.77], [4.5, 2.0, 27.84], [1.91, 6.76, 45.12], [0.32, 9.1, 45.12], [2.2, 8.66, 45.14], [0.04, 6.31, 45.14], [4.63, 6.68, 43.74], [2.89, 9.02, 43.74], [4.42, 8.35, 43.71], [3.11, 6.0, 43.71], [0.08, 6.28, 42.36], [2.16, 8.63, 42.36], [0.24, 9.02, 42.09], [2.0, 6.67, 42.09], [4.64, 6.66, 40.54], [2.88, 9.0, 40.54], [4.8, 8.63, 40.29], [2.72, 6.27, 40.29], [1.98, 6.66, 38.92], [0.25, 9.02, 38.92], [1.77, 8.33, 38.92], [0.45, 6.0, 38.92], [2.72, 6.27, 37.56], [4.8, 8.63, 37.55], [2.89, 9.0, 37.32], [4.64, 6.67, 37.31], [2.0, 6.66, 35.74], [0.24, 9.0, 35.73], [2.16, 8.63, 35.49], [0.08, 6.27, 35.49], [4.62, 6.66, 34.13], [2.9, 9.02, 34.13], [4.41, 8.33, 34.13], [3.09, 6.0, 34.13], [0.08, 6.25, 32.77], [2.15, 8.61, 32.78], [0.25, 9.01, 32.56], [1.99, 6.64, 32.49], [4.67, 6.64, 30.93], [2.9, 8.99, 30.99], [4.82, 8.61, 30.8], [2.75, 6.25, 30.7], [2.05, 6.66, 29.3], [0.24, 8.98, 29.4], [1.79, 8.33, 29.41], [0.51, 5.98, 29.32], [2.8, 6.36, 27.92], [4.81, 8.59, 28.07], [2.98, 9.08, 28.02], [4.76, 6.72, 27.69], [1.91, 11.45, 45.12], [0.32, 13.8, 45.12], [2.2, 13.35, 45.14], [0.04, 11.01, 45.14], [4.63, 11.37, 43.74], [2.89, 13.71, 43.74], [4.42, 13.04, 43.71], [3.11, 10.69, 43.71], [0.08, 10.98, 42.36], [2.16, 13.32, 42.36], [0.24, 13.71, 42.09], [2.0, 11.36, 42.09], [4.64, 11.36, 40.54], [2.88, 13.69, 40.54], [4.8, 13.32, 40.29], [2.72, 10.96, 40.29], [1.98, 11.35, 38.92], [0.25, 13.71, 38.92], [1.77, 13.02, 38.92], [0.45, 10.69, 38.92], [2.72, 10.96, 37.56], [4.8, 13.32, 37.55], [2.89, 13.7, 37.32], [4.64, 11.36, 37.31], [2.0, 11.36, 35.74], [0.24, 13.7, 35.73], [2.16, 13.32, 35.49], [0.08, 10.96, 35.49], [4.62, 11.35, 34.13], [2.9, 13.71, 34.13], [4.41, 13.02, 34.13], [3.09, 10.69, 34.13], [0.08, 10.97, 32.77], [2.15, 13.31, 32.77], [0.24, 13.7, 32.5], [2.0, 11.35, 32.49], [4.62, 11.38, 30.97], [2.88, 13.73, 30.95], [4.79, 13.33, 30.69], [2.73, 10.94, 30.67], [1.93, 11.38, 29.35], [0.25, 13.71, 29.31], [1.78, 13.03, 29.39], [0.43, 10.67, 29.41], [2.61, 10.99, 27.92], [4.9, 13.32, 27.9], [2.93, 13.69, 27.74], [4.66, 11.39, 27.88]], "relaxed_positions_A": [[3.73, 3.11, 6.7], [4.78, 0.35, 6.74], [5.24, 2.03, 7.39], [0.98, 3.77, 7.43], [0.15, 6.21, 7.75], [1.72, 1.43, 8.12], [2.66, 3.19, 8.35], [3.3, 5.04, 8.79], [4.27, 2.21, 9.08], [0.99, 6.16, 10.11], [1.96, 3.38, 10.22], [2.64, 5.19, 10.67], [3.63, 6.9, 10.99], [0.02, 2.18, 11.32], [4.29, 4.48, 11.56], [0.0, 6.19, 11.85], [3.29, 0.98, 12.29], [1.65, 5.22, 12.42], [1.0, 2.1, 13.6], [4.64, 6.34, 13.73], [2.64, 1.13, 14.17], [3.64, 2.84, 14.46], [2.64, 5.15, 14.75], [4.29, 0.42, 15.04], [0.0, 2.12, 15.33], [0.65, 3.96, 15.77], [1.65, 1.15, 15.9], [3.64, 5.08, 17.08], [4.64, 2.28, 17.21], [5.29, 4.11, 17.65], [1.0, 5.81, 17.93], [2.64, 1.09, 18.22], [1.65, 3.4, 18.52], [2.64, 5.1, 18.8], [3.29, 6.93, 19.24], [4.29, 4.13, 19.37], [3.64, 1.02, 20.55], [1.99, 5.25, 20.68], [5.29, 0.05, 21.12], [1.01, 1.75, 21.41], [0.03, 4.07, 21.71], [4.28, 6.36, 22.0], [2.65, 1.05, 22.3], [3.34, 2.88, 22.73], [4.3, 0.09, 22.86], [1.03, 4.03, 24.04], [2.0, 1.27, 24.19], [2.7, 3.07, 24.6], [3.67, 4.77, 24.86], [0.03, 14.03, 25.19], [4.41, 2.4, 25.56], [0.07, 4.22, 25.79], [0.39, 6.08, 26.07], [1.81, 3.39, 26.34], [1.09, 10.15, 6.7], [2.14, 7.38, 6.74], [2.6, 9.07, 7.39], [3.63, 10.81, 7.43], [2.79, 13.25, 7.75], [4.36, 8.47, 8.12], [0.02, 10.23, 8.35], [0.66, 12.08, 8.79], [1.63, 9.25, 9.08], [3.63, 13.19, 10.11], [4.6, 10.42, 10.22], [0.0, 12.23, 10.67], [0.99, 13.94, 10.99], [2.66, 9.22, 11.32], [1.65, 11.52, 11.56], [2.64, 13.23, 11.85], [0.65, 8.02, 12.29], [4.29, 12.25, 12.42], [3.64, 9.14, 13.6], [1.99, 13.38, 13.73], [5.29, 8.17, 14.17], [1.0, 9.87, 14.46], [0.0, 12.19, 14.75], [1.65, 7.46, 15.04], [2.64, 9.16, 15.33], [3.29, 11.0, 15.77], [4.29, 8.19, 15.9], [1.0, 12.12, 17.08], [1.99, 9.31, 17.21], [2.64, 11.15, 17.65], [3.64, 12.85, 17.93], [0.0, 8.12, 18.22], [4.29, 10.44, 18.52], [0.0, 12.14, 18.8], [0.65, 13.97, 19.24], [1.65, 11.17, 19.37], [1.0, 8.06, 20.55], [4.64, 12.29, 20.68], [2.64, 7.09, 21.12], [3.64, 8.78, 21.4], [2.63, 11.1, 21.66], [1.65, 13.43, 22.02], [5.27, 8.06, 22.27], [0.66, 9.89, 22.65], [1.63, 7.1, 22.84], [3.59, 11.02, 23.91], [4.62, 8.26, 24.16], [5.27, 10.1, 24.49], [0.93, 11.8, 24.7], [2.51, 7.01, 25.17], [1.67, 9.47, 25.47], [2.59, 11.24, 25.65], [2.92, 13.11, 25.87], [4.34, 10.4, 26.18], [1.92, 2.04, 45.11], [0.33, 4.39, 45.12], [2.2, 3.94, 45.13], [0.04, 1.6, 45.13], [4.64, 1.96, 43.73], [2.89, 4.3, 43.73], [4.42, 3.63, 43.7], [3.11, 1.28, 43.7], [0.08, 1.57, 42.35], [2.16, 3.91, 42.35], [0.25, 4.3, 42.08], [2.0, 1.95, 42.08], [4.64, 1.95, 40.53], [2.89, 4.28, 40.53], [4.81, 3.91, 40.28], [2.73, 1.55, 40.28], [1.99, 1.95, 38.91], [0.26, 4.3, 38.91], [1.77, 3.61, 38.91], [0.46, 1.28, 38.91], [2.73, 1.55, 37.55], [4.81, 3.91, 37.55], [2.89, 4.29, 37.31], [4.64, 1.95, 37.3], [2.0, 1.95, 35.73], [0.25, 4.29, 35.72], [2.17, 3.91, 35.49], [0.09, 1.55, 35.48], [4.63, 1.95, 34.12], [2.9, 4.3, 34.12], [4.42, 3.61, 34.12], [3.1, 1.28, 34.12], [0.07, 1.56, 32.75], [2.15, 3.92, 32.75], [0.23, 4.28, 32.48], [1.98, 1.96, 32.54], [4.61, 1.94, 30.94], [2.87, 4.28, 30.93], [4.78, 3.9, 30.61], [2.68, 1.59, 30.74], [1.98, 1.92, 29.33], [0.28, 4.32, 29.28], [1.76, 3.6, 29.31], [0.44, 1.28, 29.33], [2.7, 1.48, 28.01], [4.78, 3.93, 27.86], [2.82, 4.37, 27.77], [4.52, 1.97, 27.85], [1.92, 6.74, 45.11], [0.33, 9.08, 45.12], [2.2, 8.64, 45.13], [0.04, 6.29, 45.13], [4.64, 6.65, 43.73], [2.89, 9.0, 43.73], [4.42, 8.32, 43.7], [3.11, 5.97, 43.7], [0.08, 6.26, 42.35], [2.16, 8.61, 42.35], [0.25, 8.99, 42.08], [2.0, 6.65, 42.08], [4.64, 6.64, 40.53], [2.89, 8.98, 40.53], [4.81, 8.6, 40.28], [2.73, 6.24, 40.28], [1.99, 6.64, 38.91], [0.26, 8.99, 38.91], [1.77, 8.3, 38.91], [0.46, 5.97, 38.91], [2.73, 6.24, 37.55], [4.81, 8.61, 37.55], [2.89, 8.98, 37.31], [4.64, 6.64, 37.3], [2.0, 6.64, 35.73], [0.25, 8.98, 35.72], [2.17, 8.6, 35.49], [0.09, 6.24, 35.48], [4.63, 6.64, 34.12], [2.9, 8.99, 34.12], [4.42, 8.3, 34.12], [3.1, 5.97, 34.12], [0.08, 6.23, 32.75], [2.17, 8.59, 32.76], [0.26, 8.99, 32.55], [2.0, 6.63, 32.49], [4.67, 6.63, 30.92], [2.92, 8.97, 30.97], [4.84, 8.59, 30.77], [2.75, 6.24, 30.68], [2.05, 6.64, 29.28], [0.26, 8.96, 29.38], [1.79, 8.3, 29.39], [0.52, 5.95, 29.3], [2.79, 6.33, 27.89], [4.83, 8.58, 28.03], [2.99, 9.04, 27.99], [4.76, 6.71, 27.68], [1.92, 11.43, 45.11], [0.33, 13.77, 45.12], [2.2, 13.33, 45.13], [0.04, 10.98, 45.13], [4.64, 11.34, 43.73], [2.89, 13.69, 43.73], [4.42, 13.01, 43.7], [3.11, 10.67, 43.7], [0.08, 10.95, 42.35], [2.16, 13.3, 42.35], [0.25, 13.69, 42.08], [2.0, 11.34, 42.08], [4.64, 11.33, 40.53], [2.89, 13.67, 40.53], [4.81, 13.3, 40.28], [2.73, 10.94, 40.28], [1.99, 11.33, 38.91], [0.26, 13.69, 38.91], [1.77, 13.0, 38.91], [0.46, 10.67, 38.91], [2.73, 10.94, 37.55], [4.81, 13.3, 37.55], [2.89, 13.67, 37.31], [4.64, 11.34, 37.3], [2.0, 11.33, 35.73], [0.25, 13.67, 35.72], [2.17, 13.3, 35.49], [0.09, 10.94, 35.48], [4.63, 11.33, 34.12], [2.9, 13.69, 34.12], [4.42, 13.0, 34.12], [3.1, 10.67, 34.12], [0.09, 10.95, 32.75], [2.17, 13.29, 32.75], [0.25, 13.68, 32.5], [2.01, 11.33, 32.49], [4.63, 11.36, 30.97], [2.9, 13.71, 30.94], [4.81, 13.3, 30.67], [2.74, 10.92, 30.64], [1.94, 11.36, 29.32], [0.27, 13.69, 29.29], [1.79, 13.01, 29.36], [0.44, 10.65, 29.39], [2.61, 10.97, 27.88], [4.91, 13.31, 27.87], [2.94, 13.69, 27.73], [4.67, 11.37, 27.87]], "largest_force_eV_per_A": 0.024}, "run_times": ["structure search with the learned potential PET-MAD and D3 (252 atoms): 894 s on 16 vCPUs (AMD EPYC).", "r²SCAN+rVV10 potentials and edges of a bulk crystal in our DFT code, 2 runs (9 to 12 atoms): 5 s each on 16 vCPUs (AMD EPYC).", "HSE06 band edges of a bulk crystal in our DFT code, 2 runs (9 to 12 atoms): 9 s each on 16 vCPUs (AMD EPYC).", "r²SCAN+rVV10 relaxation of a slab in our DFT code, 3 runs (108 to 252 atoms): 152 to 1,404 s each on 16 vCPUs (AMD EPYC, Intel Xeon).", "r²SCAN+rVV10 single point of a slab in our DFT code, 3 runs (108 to 252 atoms): 49 to 368 s each on 16 vCPUs (AMD EPYC, Intel Xeon)."]}